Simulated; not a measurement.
{"subject": "Segregation of Sn to the Σ9 (221)[1-10] symmetric tilt boundary of Rh (fcc)", "series": ["Guests at the Σ9 (221)[1-10] symmetric tilt boundary of Rh (fcc), in which the guest changes", "Sn at the grain boundaries of Rh (fcc), in which the boundary changes", "Sn at the Σ9 (221)[1-10] symmetric tilt boundary of fcc metals, in which the host changes"], "method": "Plane-wave PAW r²SCAN, at a cutoff of 450 eV, with no spin–orbit coupling, zero-point energy or entropy. The periodic cell has 152 sites and one guest for every 0.87 nm² of the boundary, 9.7 Å from its images. Its size is fixed, and its second boundary, whose atoms are held, is 12.3 Å away. The learned potential PET-MAD proposed forms at the boundary from 21 starts. r²SCAN relaxed 6 of those forms, mostly the likeliest to be lowest. The perfect crystal, in a cell of 108 sites, was searched likewise. The starts had the guest both on sites and in holes, and an atom that it replaces goes to the perfect crystal. A guest beside a vacancy wasn't tried, and a large one may lie lower there. Relaxations ran to 0.015 eV/Å, looser than the program's default, on 4 k-points with a Gaussian smearing of 0.25 eV. Each energy is a single point on 28 k-points, at a smearing of 0.15 eV, with a search for lower electronic states, extrapolated to no smearing. In those the program solves a few k-points and interpolates to the rest, which isn't its default, and the search's trials take a coarser mesh. The other cells' meshes are about as dense. The other methods are such single points on r²SCAN's lowest structures, scaled to their own volume of Rh: PBEsol (360 eV, lengths × 0.9943) and RPBE (360 eV, lengths × 1.0142). Neighbours are an element's atoms up to 1.25 times as far as its nearest. A segregation energy is a form's energy less that of the guest's lowest form in the perfect crystal, so a negative one means that the boundary binds it. Whether the guest would dissolve or precipitate isn't tested.", "known_errors": "In our tests on 14 cases in metals, twice the area moved the lowest segregation energy by 0.04 eV on average (6% of the mean size, and at most 0.20 eV), and the change in the work of separation by 0.05 eV on average (5% of the mean size, and at most 0.39 eV). Harder searches on other potentials found a form over 0.05 eV lower, in the bulk or at the boundary, in none of 40 random cases, and on the faces in 1 of 40.", "lab_check": "This sort missed its lab check, of segregation energies in metals. Differences between guests' enthalpies in one metal were off by 0.43 eV, or 139% of their measured size. The median of three of our higher-energy boundaries stood for a polycrystal. Ours is the lowest site's energy at 0 K, while a measurement is made hot, and averages over many sites.", "clean_boundary": {"method": "r²SCAN", "crystal": "fcc", "sigma": 9, "disorientation_deg": 38.94, "energy_J_m2": 1.179, "excess_volume_A": 0.27, "work_of_separation_J_m2": 3.84, "roomiest_hole_radius_A": 2.08, "roomiest_hole_radius_in_the_bulk_A": 1.9, "repeat_in_coincidence_cells": 1, "found_by": "A search of 1,850 trials on interatomic potentials, ranked by the learned PET-MAD, varied the grains' slide, the boundary's number of atoms and its repeat, at the crystal's composition. r²SCAN relaxed the lowest candidates, and this is the lowest of those that ended soundly, or the simplest that ties with it."}, "in_the_perfect_crystal": [{"form": "in place of Rh", "r²SCAN": {"site_without_the_guest": {"neighbours": "12 Rh at a mean 2.69 Å", "Voronoi_volume_A3": 13.7}, "guest_to_neighbours_A": {"Rh": [2.73, 2.73, 2.73, 2.73, 2.73, 2.73, 2.73, 2.73, 2.73, 2.73, 2.73, 2.73]}, "guest_Voronoi_volume_A3": 14.4, "largest_move_of_the_host_A": 0.04, "guest_Bader_charge_e": 0.91}}], "at_the_boundary": [{"form": "in place of Rh, 1.7 Å from the plane", "such_places_per_nm2": 9.23, "r²SCAN": {"site_without_the_guest": {"neighbours": "12 Rh at a mean 2.74 Å", "Voronoi_volume_A3": 14.6}, "guest_to_neighbours_A": {"Rh": [2.67, 2.67, 2.68, 2.68, 2.73, 2.73, 2.78, 2.79, 2.79, 2.86, 2.86, 3.24]}, "guest_Voronoi_volume_A3": 15.4, "largest_move_of_the_host_A": 0.07, "guest_Bader_charge_e": 0.84, "segregation_energy_eV": -0.25}}, {"form": "in place of Rh, 1.1 Å from the plane (the roomiest site)", "such_places_per_nm2": 9.23, "r²SCAN": {"site_without_the_guest": {"neighbours": "10 Rh at a mean 2.66 Å", "Voronoi_volume_A3": 14.9}, "guest_to_neighbours_A": {"Rh": [2.54, 2.63, 2.63, 2.73, 2.74, 2.78, 2.78, 2.83, 2.85, 2.85, 3.16]}, "guest_Voronoi_volume_A3": 15.9, "largest_move_of_the_host_A": 0.1, "guest_Bader_charge_e": 0.89, "segregation_energy_eV": -0.22}}, {"form": "in place of Rh, 2.4 Å from the plane", "such_places_per_nm2": 9.23, "r²SCAN": {"site_without_the_guest": {"neighbours": "11 Rh at a mean 2.67 Å", "Voronoi_volume_A3": 14.4}, "guest_to_neighbours_A": {"Rh": [2.66, 2.66, 2.67, 2.67, 2.75, 2.75, 2.76, 2.76, 2.78, 2.78, 2.83]}, "guest_Voronoi_volume_A3": 15.4, "largest_move_of_the_host_A": 0.08, "guest_Bader_charge_e": 0.87, "segregation_energy_eV": -0.15}}, {"form": "in place of Rh, 3.6 Å from the plane", "such_places_per_nm2": 9.23, "r²SCAN": {"site_without_the_guest": {"neighbours": "12 Rh at a mean 2.69 Å", "Voronoi_volume_A3": 13.8}, "guest_to_neighbours_A": {"Rh": [2.71, 2.71, 2.72, 2.72, 2.73, 2.73, 2.73, 2.74, 2.74, 2.79, 2.8, 2.8]}, "guest_Voronoi_volume_A3": 14.6, "largest_move_of_the_host_A": 0.11, "guest_Bader_charge_e": 0.92, "segregation_energy_eV": -0.14}}, {"form": "in place of Rh, 0.6 Å from the plane", "such_places_per_nm2": 9.23, "r²SCAN": {"site_without_the_guest": {"neighbours": "10 Rh at a mean 2.63 Å", "Voronoi_volume_A3": 14.1}, "guest_to_neighbours_A": {"Rh": [2.57, 2.68, 2.68, 2.68, 2.68, 2.7, 2.7, 2.7, 2.74, 2.75]}, "guest_Voronoi_volume_A3": 15.1, "largest_move_of_the_host_A": 0.09, "guest_Bader_charge_e": 0.82, "segregation_energy_eV": -0.14}}, {"form": "in place of Rh, 3.0 Å from the plane (the tightest site)", "such_places_per_nm2": 9.23, "r²SCAN": {"site_without_the_guest": {"neighbours": "12 Rh at a mean 2.68 Å", "Voronoi_volume_A3": 13.6}, "guest_to_neighbours_A": {"Rh": [2.67, 2.69, 2.71, 2.71, 2.72, 2.72, 2.72, 2.73, 2.75, 2.75, 2.76, 2.76]}, "guest_Voronoi_volume_A3": 14.3, "largest_move_of_the_host_A": 0.08, "guest_Bader_charge_e": 0.91, "segregation_energy_eV": 0.11}}], "lowest_form": {"segregation_energy_eV": {"r²SCAN": -0.25, "PBEsol": -0.29, "RPBE": -0.25}, "agreement": "The methods agree on the sign. In r²SCAN, PBEsol and RPBE the boundary binds the guest. They span 0.04 eV, or 14% of the largest."}, "cohesion": {"method": "The cell is parted at the weakest cut that was found for the clean boundary (others may be as weak) by 13 Å of vacuum, with a dipole correction, and relaxed. The change in the work of separation is the guest's energy on the faces less that in its lowest form at the boundary (Rice and Wang's measure), so a positive one strengthens it and a negative one embrittles it. This is ideal brittle parting, with no plasticity, and it matters only as far as the guest gathers there. r²SCAN relaxed 4 of the potential's forms on the faces.", "lab_check": "This sort passed its lab check, of the sign of a guest's effect on cohesion in metals. Most of those measurements are loose, and the size of the change is unchecked.", "doubts": ["Some of these results are doubtful; see the notes after them."], "with_the_guest_in_its_lowest_form_on_or_just_under_either_face": {"form": "in place of Rh, 0.2 Å beyond the outermost plane of a face", "r²SCAN": {"site_without_the_guest": {"neighbours": "7 Rh at a mean 2.64 Å"}, "guest_to_neighbours_A": {"Rh": [2.74, 2.74, 2.77, 2.77, 2.77, 2.77, 2.83]}, "largest_move_of_the_host_A": 0.05, "guest_Bader_charge_e": 0.54, "change_in_work_function_eV": -0.03, "segregation_energy_eV": -1.72}, "change_in_work_of_separation_eV_per_guest": {"r²SCAN": -1.46, "PBEsol": -1.6, "RPBE": -1.33}, "at_this_coverage": {"r²SCAN": {"J_m2": -0.27, "percent_of_the_clean_work": -7.0}}, "agreement": "The methods agree on the sign. In r²SCAN, PBEsol and RPBE it lowers the work of separation of the boundary. They span 0.27 eV, or 17% of the largest."}, "with_the_guest_left_where_that_cut_finds_it": {"form": "in place of Rh, 0.8 Å beneath the outermost plane of a face, though open to the vacuum", "r²SCAN": {"site_without_the_guest": {"neighbours": "9 Rh at a mean 2.66 Å"}, "guest_off_that_site_A": 0.35, "guest_to_neighbours_A": {"Rh": [2.7, 2.7, 2.72, 2.73, 2.77, 2.77, 2.92, 2.92, 2.95]}, "largest_move_of_the_host_A": 0.07, "guest_Bader_charge_e": 0.66, "change_in_work_function_eV": -0.06, "segregation_energy_eV": -1.2}, "change_in_work_of_separation_eV_per_guest": {"r²SCAN": -0.95, "PBEsol": -0.97, "RPBE": -0.79}, "at_this_coverage": {"r²SCAN": {"J_m2": -0.18, "percent_of_the_clean_work": -4.6}}, "agreement": "The methods agree on the sign. In r²SCAN, PBEsol and RPBE it lowers the work of this parting, which isn't the easiest. They span 0.18 eV, or 19% of the largest."}, "notes_on_the_results": {"doubts": ["In r²SCAN, on the faces, the cell without the guest is magnetic, which may be an artefact."]}}, "structure": {"about": "The lowest form at the boundary, relaxed in r²SCAN, in Å, from the guest outwards. The boundary is normal to z.", "cell": [[5.375, 8.062, 0.0], [-5.375, 8.062, 0.0], [0.0, 0.0, 24.61]], "atoms": "Sn 0.00 0.00 0.00; Rh -1.37 -2.16 -0.76; Rh 1.38 -2.16 -0.76; Rh 1.36 0.56 2.23; Rh -1.37 0.56 2.23; Rh -2.73 0.05 -0.02; Rh 2.73 0.05 -0.02; Rh 0.00 -0.80 -2.66; Rh 1.36 1.45 -1.96; Rh -1.36 1.45 -1.96; Rh 1.35 2.45 0.58; Rh -1.35 2.45 0.59; Rh 0.00 -1.63 2.80; Rh 0.00 -3.48 1.10; Rh -2.69 -0.78 -2.61; Rh 2.69 -0.78 -2.61; Rh 0.00 3.68 -1.36; Rh 2.69 -1.62 2.76; Rh -2.69 -1.62 2.76; Rh 0.00 1.92 4.03; Rh 2.68 -3.48 1.11; Rh -2.68 -3.48 1.11; Rh 0.00 -4.38 -1.37; Rh 4.03 0.55 2.21; Rh -4.04 0.55 2.21; Rh -1.34 -3.03 -3.27; Rh 1.34 -3.03 -3.27; Rh -4.03 1.44 -1.97; Rh 4.03 1.44 -1.97; Rh 0.00 4.60 1.11; Rh 1.34 0.56 -4.51; Rh -1.35 0.56 -4.51; Rh -2.68 3.67 -1.37; Rh 2.68 3.67 -1.37; Rh 0.00 2.78 -3.87; Rh 1.34 -0.33 4.68; Rh -1.34 -0.33 4.68; Rh 2.70 1.93 4.04; Rh -2.70 1.93 4.04; Rh 1.34 -3.95 3.34; Rh -1.34 -3.95 3.34; Rh 0.00 -1.67 -5.17; Rh 1.34 4.10 3.34; Rh -1.35 4.10 3.34; Rh 2.69 2.78 -3.89; Rh -2.70 2.79 -3.89; Rh -1.35 -5.65 0.55; Rh 1.34 -5.65 0.55; Rh 0.00 -2.58 5.29; Rh -2.69 -1.66 -5.14; Rh 2.69 -1.66 -5.14; Rh -4.03 0.56 -4.51; Rh 4.03 0.56 -4.51; Rh 1.34 5.94 -0.73; Rh -1.34 5.94 -0.73; Rh 1.34 5.03 -3.26; Rh -1.34 5.03 -3.26; Rh 4.03 -0.33 4.68; Rh -4.03 -0.33 4.67; Rh 2.69 -2.58 5.27; Rh -2.69 -2.58 5.27; Rh 0.00 -5.29 -3.88; Rh 0.00 1.02 6.56; Rh 0.00 1.90 -6.41; Rh 1.34 3.26 5.91; Rh -1.34 3.26 5.91; Rh 0.00 6.45 2.76; Rh -1.35 -3.93 -5.76; Rh 1.34 -3.93 -5.76; Rh 2.69 1.02 6.57; Rh -2.69 1.02 6.57; Rh 1.34 -0.32 -7.05; Rh -1.35 -0.32 -7.05; Rh 2.69 1.90 -6.42; Rh -2.69 1.90 -6.42; Rh 1.34 4.14 -5.76; Rh -1.34 4.14 -5.76; Rh 0.00 -6.14 4.03; Rh 1.34 -1.24 7.18; Rh -1.35 -1.24 7.18; Rh 0.00 5.48 5.27; Rh 1.34 -4.80 5.91; Rh -1.35 -4.80 5.91; Rh 0.00 7.28 -2.60; Rh 0.00 -8.00 -0.02; Rh 0.00 -2.57 -7.64; Rh 4.03 -0.32 -7.05; Rh -4.03 -0.32 -7.05; Rh 0.00 6.40 -5.14; Rh 4.03 -1.24 7.18; Rh -4.03 -1.24 7.18; Rh 2.69 -2.57 -7.65; Rh -2.69 -2.57 -7.65; Rh 0.00 -3.46 7.81; Rh 1.34 2.38 8.44; Rh -1.34 2.38 8.44; Rh 0.00 -6.16 -6.42; Rh 2.69 -3.46 7.81; Rh -2.69 -3.46 7.81; Rh 1.34 3.24 -8.29; Rh -1.34 3.24 -8.29; Rh 0.00 1.06 -8.97; Rh 0.00 0.12 9.06; Rh 0.00 4.60 7.81; Rh 0.00 5.50 -7.65; Rh 2.69 1.06 -8.97; Rh -2.69 1.06 -8.97; Rh 2.69 0.12 9.06; Rh -2.69 0.12 9.06; Rh 0.00 -7.04 6.57; Rh -1.34 -4.82 -8.30; Rh 1.34 -4.82 -8.30; Rh 1.34 -1.27 -9.55; Rh -1.34 -1.27 -9.55; Rh 1.34 -2.12 9.72; Rh -1.35 -2.12 9.72; Rh 1.34 -5.68 8.45; Rh -1.34 -5.68 8.45; Rh -4.03 -1.27 -9.55; Rh 4.03 -1.27 -9.55; Rh 0.00 -3.43 -10.11; Rh 0.00 3.72 10.35; Rh -2.69 -3.43 -10.11; Rh 2.69 -3.43 -10.11; Rh 0.00 4.63 -10.11; Rh 1.34 1.47 10.95; Rh -1.35 1.47 10.95; Rh 0.00 -4.35 10.35; Rh 1.34 0.60 -11.20; Rh -1.34 0.60 -11.20; Rh 2.69 3.72 10.35; Rh -2.69 3.72 10.35; Rh 0.00 -7.00 -8.97; Rh 1.34 5.94 9.72; Rh -1.35 5.94 9.72; Rh 0.00 -0.78 11.60; Rh 4.03 1.47 10.95; Rh -4.03 1.47 10.95; Rh -4.03 0.60 -11.20; Rh 4.03 0.60 -11.20; Rh 2.69 -0.78 11.60; Rh -2.69 -0.78 11.60; Rh 0.00 -7.94 9.06; Rh 0.00 2.76 -11.76; Rh -2.69 2.76 -11.76; Rh 2.69 2.76 -11.76; Rh -1.34 -2.97 12.27; Rh 1.34 -2.97 12.27; Rh 0.00 -5.31 -11.76; Rh -1.34 5.09 12.27; Rh 1.34 5.09 12.27; Rh 0.00 7.28 11.60"}, "run_times": ["relaxations with the learned potential PET-MAD, which propose the guest's sites, 3 runs (108 to 152 atoms): 141 to 236 s each on 16 vCPUs (AMD EPYC).", "r²SCAN relaxation, 12 runs (108 to 152 atoms): 100 to 791 s each on 8 vCPUs (AMD EPYC, Intel Xeon).", "r²SCAN single point, with a search for lower electronic states, in the DFT code, 3 runs (108 to 152 atoms): 31 to 67 s each on one H200.", "PBEsol stresses of the perfect crystal, for its lattice, in the DFT code (1 atoms): 6 s on 16 vCPUs (AMD EPYC).", "PBEsol single point, with a search for lower electronic states, in the DFT code, 2 runs (108 atoms): 144 to 252 s each on 8 vCPUs (AMD EPYC).", "RPBE stresses of the perfect crystal, for its lattice, in the DFT code (1 atoms): 5 s on 16 vCPUs (AMD EPYC).", "RPBE single point, with a search for lower electronic states, in the DFT code, 2 runs (108 atoms): 247 to 410 s each on 8 vCPUs (AMD EPYC).", "r²SCAN single point, with a search for lower electronic states, in the DFT code, 7 runs (152 atoms): 1,163 to 2,484 s each on 16 vCPUs (AMD EPYC, Intel Xeon, Intel Xeon 6975P-C, Intel Xeon Platinum 8488C).", "PBEsol single point, with a search for lower electronic states, in the DFT code, 3 runs (152 atoms): 25 to 28 s each on one H100.", "PBEsol single point, with a search for lower electronic states, in the DFT code, 2 runs (152 atoms): 22 to 24 s each on one H200.", "RPBE single point, with a search for lower electronic states, in the DFT code, 3 runs (152 atoms): 28 to 34 s each on one H100.", "RPBE single point, with a search for lower electronic states, in the DFT code, 2 runs (152 atoms): 24 s each on one H200.", "r²SCAN relaxation (152 atoms): 36 s on one H200.", "r²SCAN relaxation, in which at least one calculation stopped for want of memory, 4 runs: 1,498 to 2,053 s each on 16 vCPUs (AMD EPYC 9755, Intel Xeon 6975P-C, Intel Xeon Platinum 8488C).", "r²SCAN relaxation, 5 runs (152 to 153 atoms): 34 to 46 s each on one H100.", "r²SCAN single point, with a search for lower electronic states, in the DFT code, 2 runs (152 atoms): 83 to 84 s each on one H100."]}